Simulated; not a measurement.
{"series": "Ordered monolayers: R = 1H,1H,2H,2H-perfluorodecyl; bare monoclinic HfO₂(001); 2.53 molecules per nm²", "what_changes": "the head", "about": "These values are gathered from the members' own records, and the series may have further members that aren't given here. A pair of members is compared in the methods that have both. The methods disagree on it if two put it in opposite orders, each by more than any stated margin, and it's otherwise too close to tell if one is within that margin. Signs are counted likewise. A percentage is null where the mean size is within the margin. Agreement between methods doesn't show that they're right.", "quantities": [{"quantity": "the energy of the equation, per molecule, in eV", "methods_and_checks": ["Plane-wave PAW DFT in VASP 6.6.1, at 0 K with no vibrations. rev-vdW-DF2 relaxed the structures, and r²SCAN+rVV10, optB88-vdW and BEEF-vdW are single points on those. These calculations missed our marks against measured monolayers, as their changes of work function are off by 69 to 87%, mostly too negative, and their energies are unchecked. A second, harder search of 55 random layers found a packing over 0.1 eV lower for 3 of them, by up to 0.3 eV (16%). It moved their changes of work function, which depend strongly on the packing, by about 0.14 eV (12%) on average, and by up to 1.6 eV."], "members": [{"member": "R–COOH → RCOO* + H*", "note": "One of the face's O has moved by 2.1 Å under the layer, and the values include that change of the face.", "rev-vdW-DF2": -3.21, "r²SCAN+rVV10": -3.63, "optB88-vdW": -3.74, "BEEF-vdW": -2.91}, {"member": "R–NH₂ → RNH₂*", "note": "One of the face's O has moved by 1.7 Å under the layer, and the values include that change of the face.", "rev-vdW-DF2": -2.29, "r²SCAN+rVV10": -2.56, "optB88-vdW": -2.8, "BEEF-vdW": -2.12}, {"member": "R–OH → RO* + H*", "rev-vdW-DF2": -2.8, "r²SCAN+rVV10": -3.21, "optB88-vdW": -3.35, "BEEF-vdW": -2.43}, {"member": "R–PO(OH)₂ → RPO₃H* + H*", "note": "Protons moved as it relaxed. In each cell the molecules have given 4 to the face, where by the equation they give 2. The values are of the relaxed structure. One of the face's O has moved by 2.7 Å under the layer, and the values include that change of the face.", "rev-vdW-DF2": -4.38, "r²SCAN+rVV10": -5.0, "optB88-vdW": -4.97, "BEEF-vdW": -3.71}, {"member": "R–SH → RS* + H*", "rev-vdW-DF2": -2.2, "r²SCAN+rVV10": -2.56, "optB88-vdW": -2.68, "BEEF-vdW": -1.97}, {"member": "R–SO₃H → RSO₃* + H*", "note": "One of the face's O has moved by 2.0 Å under the layer, and the values include that change of the face.", "rev-vdW-DF2": -3.55, "r²SCAN+rVV10": -4.03, "optB88-vdW": -4.17, "BEEF-vdW": -3.26}], "agreement": {"margin": 0.1, "all methods": {"on_each_member's_sign": {"agree": 6, "disagree": 0}, "on_each_pair's_order": {"agree": 14, "disagree": 0, "too_close_to_tell": 1}}, "r²SCAN+rVV10 against rev-vdW-DF2": {"on_each_member's_sign": {"agree": 6, "disagree": 0}, "on_each_pair's_order": {"agree": 14, "disagree": 0, "too_close_to_tell": 1}, "mean_difference": -0.427, "mean_absolute_difference_as_percent_of_the_mean_size": 13.9, "mean_absolute_difference_in_changes_between_members_as_percent_of_their_mean_size": 14.0}, "optB88-vdW against rev-vdW-DF2": {"on_each_member's_sign": {"agree": 6, "disagree": 0}, "on_each_pair's_order": {"agree": 14, "disagree": 0, "too_close_to_tell": 1}, "mean_difference": -0.547, "mean_absolute_difference_as_percent_of_the_mean_size": 17.8, "mean_absolute_difference_in_changes_between_members_as_percent_of_their_mean_size": 6.4}, "BEEF-vdW against rev-vdW-DF2": {"on_each_member's_sign": {"agree": 6, "disagree": 0}, "on_each_pair's_order": {"agree": 14, "disagree": 0, "too_close_to_tell": 1}, "mean_difference": 0.338, "mean_absolute_difference_as_percent_of_the_mean_size": 11.0, "mean_absolute_difference_in_changes_between_members_as_percent_of_their_mean_size": 19.4}}}, {"quantity": "the change of work function, in eV", "methods_and_checks": ["Plane-wave PAW DFT in VASP 6.6.1, at 0 K with no vibrations. rev-vdW-DF2 relaxed the structures, and r²SCAN+rVV10, optB88-vdW and BEEF-vdW are single points on those. These calculations missed our marks against measured monolayers, as their changes of work function are off by 69 to 87%, mostly too negative, and their energies are unchecked. A second, harder search of 55 random layers found a packing over 0.1 eV lower for 3 of them, by up to 0.3 eV (16%). It moved their changes of work function, which depend strongly on the packing, by about 0.14 eV (12%) on average, and by up to 1.6 eV."], "members": [{"member": "R–COOH → RCOO* + H*", "note": "One of the face's O has moved by 2.1 Å under the layer, and the values include that change of the face.", "rev-vdW-DF2": -1.28, "r²SCAN+rVV10": -1.3, "optB88-vdW": -1.28, "BEEF-vdW": -1.22}, {"member": "R–NH₂ → RNH₂*", "note": "One of the face's O has moved by 1.7 Å under the layer, and the values include that change of the face.", "rev-vdW-DF2": -1.08, "r²SCAN+rVV10": -1.1, "optB88-vdW": -1.08, "BEEF-vdW": -1.08}, {"member": "R–OH → RO* + H*", "rev-vdW-DF2": -1.17, "r²SCAN+rVV10": -1.16, "optB88-vdW": -1.17, "BEEF-vdW": -1.13}, {"member": "R–PO(OH)₂ → RPO₃H* + H*", "note": "Protons moved as it relaxed. In each cell the molecules have given 4 to the face, where by the equation they give 2. The values are of the relaxed structure. One of the face's O has moved by 2.7 Å under the layer, and the values include that change of the face.", "rev-vdW-DF2": -0.96, "r²SCAN+rVV10": -0.96, "optB88-vdW": -0.96, "BEEF-vdW": -0.88}, {"member": "R–SH → RS* + H*", "rev-vdW-DF2": -0.31, "r²SCAN+rVV10": -0.29, "optB88-vdW": -0.3, "BEEF-vdW": -0.26}, {"member": "R–SO₃H → RSO₃* + H*", "note": "One of the face's O has moved by 2.0 Å under the layer, and the values include that change of the face.", "rev-vdW-DF2": -0.85, "r²SCAN+rVV10": -0.84, "optB88-vdW": -0.85, "BEEF-vdW": -0.79}], "agreement": {"margin": 0.3, "all methods": {"on_each_member's_sign": {"agree": 5, "disagree": 0, "too_close_to_tell": 1}, "on_each_pair's_order": {"agree": 8, "disagree": 0, "too_close_to_tell": 7}}, "r²SCAN+rVV10 against rev-vdW-DF2": {"on_each_member's_sign": {"agree": 5, "disagree": 0, "too_close_to_tell": 1}, "on_each_pair's_order": {"agree": 8, "disagree": 0, "too_close_to_tell": 7}, "mean_difference": 0.0, "mean_absolute_difference_as_percent_of_the_mean_size": 1.4, "mean_absolute_difference_in_changes_between_members_as_percent_of_their_mean_size": 5.1}, "optB88-vdW against rev-vdW-DF2": {"on_each_member's_sign": {"agree": 5, "disagree": 0, "too_close_to_tell": 1}, "on_each_pair's_order": {"agree": 8, "disagree": 0, "too_close_to_tell": 7}, "mean_difference": 0.00167, "mean_absolute_difference_as_percent_of_the_mean_size": 0.2, "mean_absolute_difference_in_changes_between_members_as_percent_of_their_mean_size": 0.8}, "BEEF-vdW against rev-vdW-DF2": {"on_each_member's_sign": {"agree": 5, "disagree": 0, "too_close_to_tell": 1}, "on_each_pair's_order": {"agree": 8, "disagree": 0, "too_close_to_tell": 7}, "mean_difference": 0.0483, "mean_absolute_difference_as_percent_of_the_mean_size": 5.1, "mean_absolute_difference_in_changes_between_members_as_percent_of_their_mean_size": 7.9}}}]}